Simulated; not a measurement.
{"material": "P6₃mc CuI(10-10) on C2/m In₂Ge₂O₇(111)", "family": "junctions of semiconductors and insulators", "design": {"substrate": "In2Ge2O7", "film": "CuI P6_3mc", "fit": 1}, "method": "One abrupt interface between two stoichiometric slabs in vacuum, at 0 K, with the film strained to the substrate. Indices are on the axes of each space group's standard setting. Each crystal was relaxed beforehand in r²SCAN+rVV10 in VASP. The learned potential PET-MAD ranked its faces and endings, and with D3 chose the arrangement, and but for magnetic metals and some other magnets set the film's thinning and inner displacements and each slab's far face, which DFT holds as they are. r²SCAN+rVV10 in our DFT code (PAW, 480 eV, dipole correction) relaxed up to 6 Å on each side of the interface, and the same atoms of each slab alone, for up to three pairs of endings. The values are those of the pair with the highest work of separation less the cost of its two cuts, which is the potential's less what the bare slabs gain in DFT. Band edges are those of the unstrained bulk crystals in HSE06, plus any spin–orbit shift from r²SCAN in VASP, lined up by the atoms' potentials in each slab's middle, and followed to the interface along any field there.", "check_against_measurements": {"summary": "The valence offsets were compared with published measurements on 103 pairs, whatever face was measured, and the conduction offsets on 40, many of them derived from measured gaps. They were 0.91 and 0.93 eV off (root mean square). Half of the valence offsets were within 0.38 eV, but 19 missed by over 1 eV, and the worst by 3.9 eV. Sorted afterwards, those with a face that is said to be made neutral by a partly filled plane, or with a warning of a field, did no better than predicting no change, and those with a gap of over 6 eV were about 1.2 eV off. The work and the dipole are unchecked. About a fifth of the library was added after this comparison: most of its magnets, ordered alloys and semimetals, every crystal of over 24 atoms, and those with Pr, Nd or a noble gas.", "properties": {"valence offset": {"bar": "missed, with a mean error in a change of 0.92 eV, against a bar of 0.35 and 1.76 for predicting no change", "least_change_taken_as_resolved": "0.95 eV"}, "conduction offset": {"bar": "missed, with a mean error in a change of 0.70 eV, against a bar of 0.35 and 1.42 for predicting no change", "least_change_taken_as_resolved": "0.95 eV"}}}, "warnings": ["Nothing tests how far the two crystals would react in time, or whether this interface could be grown. Other faces, endings or oxygen contents can give very different values."], "caution": "Some of these results are doubtful; see the notes after them.", "substrate": {"formula": "In2Ge2O7", "space_group": "C2/m", "lattice_lengths_A": [6.693, 8.808, 4.938], "face": "(111)", "cells_in_the_ending": 1, "outer_planes_before_relaxing": "O, InGeO at 0.6 Å, O at 0.8 Å, O at 1.2 Å", "on_the_relaxed_bare_face": "each element's outermost atom lies at a depth of 0.0 Å for O, 0.7 Å for In and 0.8 Å for Ge", "hse06_gap_eV": 3.88, "r2scan_rvv10_gap_without_spin_orbit_coupling_eV": 2.72, "spin_orbit_coupling_included": true, "bare_ionisation_energy_eV": 8.42, "bare_electron_affinity_eV": 4.55}, "film": {"formula": "CuI", "space_group": "P6_3mc", "lattice_lengths_A": [4.216, 4.216, 6.964], "face": "(10-10)", "cells_in_the_ending": 1, "outer_planes_before_relaxing": "CuI, CuI at 1.2 Å", "on_the_relaxed_bare_face": "each element's outermost atom lies at a depth of 0.0 Å for I and 1.3 Å for Cu", "note": "The lattice lengths are the unstrained crystal's, and the bare levels the strained film's.", "hse06_gap_eV": 2.59, "r2scan_rvv10_gap_without_spin_orbit_coupling_eV": 1.72, "spin_orbit_coupling_included": true, "bare_ionisation_energy_eV": 5.48, "bare_electron_affinity_eV": 2.88}, "fit": "3 cells of CuI(10-10) on 2 of In₂Ge₂O₇(111), with [1-213] along [11-2], in 86.6 Å² and 192 atoms; the film is strained by +2.2% and −3.7% in the plane and +0.7% along its normal", "values": {"valence_offset_eV": 2.95, "conduction_offset_eV": 1.67, "work_of_separation_J_per_m2": 0.51, "shortest_distance_across_A": 1.92, "interface_dipole_eV": 0.01, "alignment": "staggered (type II), with the lower conduction edge in In₂Ge₂O₇ and the higher valence edge in CuI"}, "standard_errors": {"valence_offset_eV": 0.2, "conduction_offset_eV": 0.2, "interface_dipole_eV": 0.2}, "definitions": {"valence_offset_eV": "The film's valence edge less the substrate's.", "conduction_offset_eV": "The film's conduction edge less the substrate's.", "work_of_separation_J_per_m2": "The energy to part the interface into two relaxed slabs, with the film still strained.", "shortest_distance_across_A": "The shortest distance between an atom of the substrate and one of the film.", "interface_dipole_eV": "How far joining raises the film's levels against the substrate's, from where a common vacuum level puts them.", "standard_errors": "Rough allowances for tied endings, a field in a slab, charge in r²SCAN's bands or a semimetal's gap on the k-mesh. They aren't statistical, and leave out the method's own error."}, "search": ["the learned potential PET-MAD, with D3's dispersion, relaxed 32 placings, and has a work of separation of 0.51 J/m² for this one", "In₂Ge₂O₇ ends, before relaxing and in one cell of its face, in O, InGeO at 0.6 Å, O at 0.8 Å, O at 1.2 Å", "CuI ends, before relaxing and in one cell of its face, in CuI, CuI at 1.2 Å"], "other_endings": [], "bonding": "shortest distance across 1.92 Å (Cu–O, the film's atom first); contacts within 1.17 times their covalent radii and 0.7 Å of both atoms' shortest: Cu–O 2.3 per nm² at 1.92–2.02 Å, Cu–In 1.2 per nm² at 2.69 Å, I–In 1.2 per nm² at 2.89 Å", "structure": {"cell_A": [[-0.845, 7.831, 0.0], [-11.062, 0.0, 0.0], [0.0, 0.0, 50.4]], "symbols": "O O In Ge O O O Ge In O O O O In Ge O O O Ge In O O O O In Ge O O O Ge In O O O O In Ge O O O Ge In O O O O In Ge O O O Ge In O O O O In Ge O O O Ge In O O O O In Ge O O O Ge In O O O O In Ge O O O Ge In O O O O In Ge O O O Ge In O O O O In Ge O O O Ge In O O O O In Ge O O O Ge In O O O O In Ge O O O Ge In O O Cu I Cu I Cu I Cu I Cu I Cu I Cu I Cu I Cu I Cu I Cu I Cu I Cu I Cu I Cu I Cu I Cu I Cu I Cu I Cu I Cu I Cu I Cu I Cu I Cu I Cu I Cu I Cu I Cu I Cu I", "substrate_atoms": 132, "positions_from_the_learned_potential_A": [[-4.17, 6.52, 6.88], [-3.19, 2.32, 7.26], [-4.29, 0.61, 7.55], [-5.24, 5.27, 7.67], [-6.26, 6.56, 8.27], [-0.81, 3.97, 7.28], [-0.72, 1.12, 7.78], [-1.66, 2.56, 8.08], [-2.69, 6.53, 8.6], [-3.97, 4.8, 8.78], [-3.04, 0.27, 9.24], [-1.85, 2.89, 9.84], [-2.35, 5.8, 10.62], [-3.58, 3.97, 10.64], [-3.59, 0.56, 10.85], [-4.55, 2.02, 10.87], [-5.43, 7.08, 11.29], [-5.43, 4.36, 11.65], [-0.96, 5.77, 11.69], [-0.86, 2.41, 11.87], [-2.24, 0.67, 11.93], [-2.41, 3.84, 12.43], [-1.39, 6.25, 13.33], [-0.71, 1.59, 13.82], [-2.93, 7.67, 13.88], [-2.91, 4.27, 14.05], [-3.93, 5.7, 14.13], [-3.92, 2.94, 14.52], [-3.91, 0.19, 14.91], [-4.93, 1.62, 14.99], [-5.75, 6.05, 15.15], [-1.6, 4.3, 15.22], [-1.77, 7.47, 15.71], [-5.43, 2.05, 16.61], [-5.61, 5.22, 17.1], [-1.45, 3.47, 17.17], [-1.43, 0.07, 17.33], [-2.45, 1.5, 17.41], [-3.28, 6.58, 17.8], [-3.27, 3.83, 18.19], [-4.29, 5.26, 18.27], [-4.27, 1.85, 18.44], [-0.12, 0.1, 18.5], [-5.82, 3.27, 18.99], [-4.8, 5.69, 19.89], [-4.15, 0.98, 20.41], [-0.84, 7.06, 20.5], [-0.73, 3.67, 20.63], [-1.79, 5.08, 20.76], [-1.74, 2.31, 20.98], [-2.69, 7.42, 21.54], [-2.79, 1.07, 21.49], [-3.67, 5.44, 21.7], [-5.1, 3.73, 21.75], [-5.34, 6.68, 22.44], [-3.34, 1.49, 23.11], [-3.37, 4.5, 23.59], [-4.87, 2.92, 23.66], [-5.58, 7.32, 24.05], [-0.11, 0.52, 24.22], [-1.17, 5.59, 25.03], [-0.87, 2.98, 23.98], [-2.02, 4.13, 24.63], [-1.99, 1.07, 24.72], [-4.22, 7.38, 25.1], [-2.78, 2.91, 25.71], [-9.7, 6.52, 6.88], [-8.72, 2.32, 7.26], [-9.83, 0.61, 7.55], [-10.77, 5.27, 7.67], [-0.73, 6.56, 8.27], [-6.34, 3.97, 7.28], [-6.25, 1.12, 7.78], [-7.19, 2.56, 8.08], [-8.22, 6.53, 8.6], [-9.5, 4.8, 8.78], [-8.57, 0.27, 9.24], [-7.38, 2.89, 9.84], [-7.88, 5.8, 10.62], [-9.11, 3.97, 10.64], [-9.12, 0.56, 10.85], [-10.08, 2.02, 10.87], [-10.96, 7.08, 11.29], [-10.96, 4.36, 11.65], [-6.49, 5.77, 11.69], [-6.39, 2.41, 11.87], [-7.77, 0.67, 11.93], [-7.94, 3.84, 12.43], [-6.92, 6.25, 13.33], [-6.24, 1.59, 13.82], [-8.47, 7.67, 13.88], [-8.44, 4.27, 14.05], [-9.46, 5.7, 14.13], [-9.45, 2.94, 14.52], [-9.44, 0.19, 14.91], [-10.46, 1.62, 14.99], [-11.28, 6.05, 15.15], [-7.13, 4.3, 15.22], [-7.3, 7.47, 15.71], [-10.97, 2.05, 16.61], [-11.14, 5.22, 17.1], [-6.98, 3.47, 17.17], [-6.96, 0.07, 17.33], [-7.98, 1.5, 17.41], [-8.81, 6.58, 17.8], [-8.81, 3.83, 18.19], [-9.82, 5.26, 18.27], [-9.8, 1.85, 18.44], [-5.65, 0.1, 18.5], [-11.35, 3.27, 18.99], [-10.33, 5.69, 19.89], [-9.7, 0.93, 20.49], [-6.34, 7.1, 20.45], [-6.4, 3.75, 20.56], [-7.36, 5.2, 20.44], [-7.46, 2.41, 20.9], [-8.15, 7.49, 21.57], [-8.32, 1.09, 21.56], [-9.13, 5.53, 21.58], [-10.36, 3.67, 21.65], [-10.86, 6.5, 22.47], [-8.66, 1.44, 23.27], [-8.19, 4.4, 23.02], [-9.93, 3.07, 23.63], [-11.24, 6.82, 24.16], [-5.72, 0.99, 24.09], [-7.01, 6.41, 24.83], [-6.24, 3.69, 24.97], [-7.58, 4.71, 24.63], [-7.57, 0.45, 24.85], [-9.77, 6.82, 25.1], [-9.07, 4.05, 25.37], [-2.65, 4.84, 42.18], [-4.26, 1.07, 43.52], [-6.57, 7.31, 42.16], [-5.16, 4.78, 42.15], [-4.02, 4.37, 39.9], [-6.69, 7.56, 39.61], [-3.61, 0.34, 38.46], [-2.81, 6.2, 38.47], [-5.74, 2.95, 36.0], [-8.35, 6.2, 36.0], [-6.16, 6.87, 34.79], [-4.52, 4.9, 34.79], [-4.03, 4.26, 32.33], [-6.64, 7.51, 32.32], [-3.63, 0.35, 31.08], [-2.83, 6.21, 31.18], [-5.74, 3.04, 28.58], [-8.5, 6.05, 28.63], [-6.1, 6.74, 28.29], [-4.55, 4.98, 27.47], [-6.06, 2.23, 42.18], [-8.51, 6.29, 43.52], [-9.98, 4.7, 42.16], [-8.57, 2.17, 42.15], [-7.43, 1.76, 39.9], [-10.09, 4.95, 39.61], [-7.86, 5.56, 38.46], [-6.22, 3.59, 38.47], [-9.14, 0.34, 36.0], [-0.69, 3.59, 36.0], [-9.57, 4.26, 34.79], [-7.92, 2.29, 34.79], [-7.44, 1.65, 32.33], [-10.05, 4.9, 32.32], [-7.85, 5.57, 31.08], [-6.23, 3.58, 31.1], [-9.23, 0.29, 28.69], [-0.65, 3.81, 28.65], [-9.76, 4.24, 27.12], [-7.8, 1.93, 27.37], [-10.31, 7.45, 42.18], [-0.86, 3.68, 43.52], [-2.32, 2.09, 42.16], [-1.76, 7.39, 42.15], [-11.68, 6.98, 39.9], [-2.44, 2.34, 39.61], [-11.27, 2.95, 38.46], [-9.63, 0.98, 38.47], [-2.33, 5.56, 36.0], [-4.1, 0.98, 36.0], [-1.91, 1.65, 34.79], [-1.11, 7.51, 34.79], [-11.69, 6.87, 32.33], [-2.39, 2.29, 32.32], [-11.28, 2.98, 31.06], [-9.64, 1.0, 31.14], [-2.43, 5.72, 28.65], [-4.08, 1.09, 28.68], [-1.96, 2.01, 27.27], [-1.3, 7.77, 27.64]], "relaxed_positions_A": [[-4.17, 6.52, 6.88], [-3.19, 2.32, 7.26], [-4.29, 0.61, 7.55], [-5.24, 5.27, 7.67], [-6.26, 6.56, 8.27], [-0.81, 3.97, 7.28], [-0.72, 1.12, 7.78], [-1.66, 2.56, 8.08], [-2.69, 6.53, 8.6], [-3.97, 4.8, 8.78], [-3.04, 0.27, 9.24], [-1.85, 2.89, 9.84], [-2.35, 5.8, 10.62], [-3.58, 3.97, 10.64], [-3.59, 0.56, 10.85], [-4.55, 2.02, 10.87], [-5.43, 7.08, 11.29], [-5.43, 4.36, 11.65], [-0.96, 5.77, 11.69], [-0.86, 2.41, 11.87], [-2.24, 0.67, 11.93], [-2.41, 3.84, 12.43], [-1.39, 6.25, 13.33], [-0.71, 1.59, 13.82], [-2.93, 7.67, 13.88], [-2.91, 4.27, 14.05], [-3.93, 5.7, 14.13], [-3.92, 2.94, 14.52], [-3.91, 0.19, 14.91], [-4.93, 1.62, 14.99], [-5.75, 6.05, 15.15], [-1.6, 4.3, 15.22], [-1.77, 7.47, 15.71], [-5.43, 2.05, 16.61], [-5.61, 5.22, 17.1], [-1.45, 3.47, 17.17], [-1.43, 0.07, 17.33], [-2.45, 1.5, 17.41], [-3.28, 6.58, 17.8], [-3.27, 3.83, 18.19], [-4.29, 5.26, 18.27], [-4.27, 1.85, 18.44], [-0.12, 0.1, 18.5], [-5.82, 3.27, 18.99], [-4.8, 5.69, 19.89], [-4.14, 0.98, 20.41], [-0.84, 7.05, 20.51], [-0.74, 3.65, 20.64], [-1.8, 5.05, 20.75], [-1.71, 2.24, 20.91], [-2.7, 7.39, 21.52], [-2.79, 1.05, 21.51], [-3.68, 5.43, 21.69], [-5.12, 3.7, 21.76], [-5.35, 6.68, 22.42], [-3.29, 1.51, 23.12], [-3.37, 4.51, 23.56], [-4.83, 2.91, 23.7], [-5.59, 7.3, 24.05], [-0.13, 0.54, 24.1], [-1.2, 5.64, 24.99], [-0.87, 3.0, 24.01], [-2.02, 4.15, 24.63], [-1.97, 1.06, 24.77], [-4.21, 7.36, 25.07], [-2.85, 2.94, 25.66], [-9.7, 6.52, 6.88], [-8.72, 2.32, 7.26], [-9.83, 0.61, 7.55], [-10.77, 5.27, 7.67], [-0.73, 6.56, 8.27], [-6.34, 3.97, 7.28], [-6.25, 1.12, 7.78], [-7.19, 2.56, 8.08], [-8.22, 6.53, 8.6], [-9.5, 4.8, 8.78], [-8.57, 0.27, 9.24], [-7.38, 2.89, 9.84], [-7.88, 5.8, 10.62], [-9.11, 3.97, 10.64], [-9.12, 0.56, 10.85], [-10.08, 2.02, 10.87], [-10.96, 7.08, 11.29], [-10.96, 4.36, 11.65], [-6.49, 5.77, 11.69], [-6.39, 2.41, 11.87], [-7.77, 0.67, 11.93], [-7.94, 3.84, 12.43], [-6.92, 6.25, 13.33], [-6.24, 1.59, 13.82], [-8.47, 7.67, 13.88], [-8.44, 4.27, 14.05], [-9.46, 5.7, 14.13], [-9.45, 2.94, 14.52], [-9.44, 0.19, 14.91], [-10.46, 1.62, 14.99], [-11.28, 6.05, 15.15], [-7.13, 4.3, 15.22], [-7.3, 7.47, 15.71], [-10.97, 2.05, 16.61], [-11.14, 5.22, 17.1], [-6.98, 3.47, 17.17], [-6.96, 0.07, 17.33], [-7.98, 1.5, 17.41], [-8.81, 6.58, 17.8], [-8.81, 3.83, 18.19], [-9.82, 5.26, 18.27], [-9.8, 1.85, 18.44], [-5.65, 0.1, 18.5], [-11.35, 3.27, 18.99], [-10.33, 5.69, 19.89], [-9.71, 0.91, 20.48], [-6.34, 7.1, 20.45], [-6.41, 3.73, 20.57], [-7.36, 5.2, 20.42], [-7.52, 2.41, 20.8], [-8.15, 7.5, 21.55], [-8.33, 1.09, 21.55], [-9.12, 5.52, 21.58], [-10.38, 3.65, 21.66], [-10.86, 6.48, 22.43], [-8.63, 1.45, 23.26], [-8.17, 4.38, 23.0], [-9.93, 3.05, 23.64], [-11.24, 6.83, 24.13], [-5.71, 0.98, 24.07], [-7.02, 6.41, 24.81], [-6.25, 3.66, 24.95], [-7.58, 4.7, 24.61], [-7.56, 0.48, 24.88], [-9.76, 6.83, 25.04], [-9.08, 4.07, 25.35], [-2.7, 4.89, 42.15], [-4.31, 1.11, 43.5], [-6.62, 7.35, 42.13], [-5.21, 4.83, 42.12], [-4.07, 4.42, 39.87], [-6.74, 7.6, 39.58], [-3.66, 0.39, 38.43], [-2.86, 6.25, 38.44], [-5.78, 3.0, 35.97], [-8.4, 6.25, 35.97], [-6.21, 6.91, 34.76], [-4.57, 4.94, 34.76], [-4.08, 4.3, 32.3], [-6.69, 7.55, 32.3], [-3.66, 0.39, 31.08], [-2.87, 6.25, 31.14], [-5.74, 3.08, 28.63], [-8.52, 6.08, 28.6], [-6.14, 6.75, 28.19], [-4.57, 4.99, 27.42], [-6.1, 2.28, 42.15], [-8.56, 6.33, 43.5], [-10.03, 4.74, 42.13], [-8.62, 2.22, 42.12], [-7.48, 1.81, 39.87], [-10.14, 4.99, 39.58], [-7.91, 5.61, 38.43], [-6.27, 3.64, 38.44], [-9.19, 0.39, 35.97], [-0.74, 3.63, 35.97], [-9.61, 4.3, 34.76], [-7.97, 2.33, 34.76], [-7.49, 1.69, 32.3], [-10.1, 4.94, 32.3], [-7.91, 5.62, 31.08], [-6.29, 3.63, 31.09], [-9.26, 0.31, 28.68], [-0.69, 3.84, 28.6], [-9.75, 4.24, 27.13], [-7.8, 1.95, 27.35], [-10.35, 7.5, 42.15], [-0.91, 3.72, 43.5], [-2.37, 2.13, 42.13], [-1.81, 7.44, 42.12], [-11.73, 7.03, 39.87], [-2.49, 2.38, 39.58], [-11.32, 3.0, 38.43], [-9.67, 1.03, 38.44], [-2.38, 5.61, 35.97], [-4.14, 1.02, 35.97], [-1.96, 1.69, 34.76], [-1.16, 7.55, 34.76], [-11.74, 6.91, 32.3], [-2.44, 2.33, 32.3], [-11.33, 3.03, 31.04], [-9.69, 1.04, 31.11], [-2.47, 5.75, 28.63], [-4.13, 1.1, 28.65], [-2.04, 2.04, 27.28], [-1.34, 7.8, 27.56]], "largest_force_eV_per_A": 0.071}, "notes_on_the_results": {"warnings": ["In r²SCAN's narrower gaps the two crystals' bands overlap, so charge that passes between them may make the offsets too small.", "The joined cell has rearranged, moving an atom of O in In₂Ge₂O₇ by 1.4 Å, and another search could end elsewhere.", "The crystals have begun to react or mix, and the values include that. These atoms have lost at least half of their shortest bonds to their own crystal, and are bonded to the other: 1 O of In₂Ge₂O₇ (from In to Cu).", "Alone, the slab of CuI has rearranged, moving an atom of Cu by 1.4 Å. Its bare levels are that slab's, and the work is measured against it."]}, "run_times": ["structure search with the learned potential PET-MAD and D3 (192 atoms): 503 s on 16 vCPUs (Intel Xeon).", "r²SCAN+rVV10 potentials and edges of a bulk crystal in our DFT code, 2 runs (4 to 11 atoms): 6 s each on 16 vCPUs (AMD EPYC).", "HSE06 band edges of a bulk crystal in our DFT code, 2 runs (4 to 11 atoms): 8 to 14 s each on 16 vCPUs (AMD EPYC, Intel Xeon).", "r²SCAN+rVV10 relaxation of a slab in our DFT code, 3 runs (60 to 192 atoms): 38 to 603 s each on 16 vCPUs (AMD EPYC).", "r²SCAN+rVV10 single point of a slab in our DFT code, 3 runs (60 to 192 atoms): 46 to 423 s each on 16 vCPUs (AMD EPYC, Intel Xeon)."]}